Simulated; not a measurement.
{"film": "amorphous InGaZnO₄ of low density (5.24 g/cm³)", "defect": "two H in an oxygen vacancy", "series": "Pairs of H in oxygen vacancies in amorphous InGaZnO₄ of low density (5.24 g/cm³), from site to site", "method": "Plane-wave PAW DFT in our DFT code, at the one k-point (¼, ¼, ¼) and at the film's own fixed lattice. r²SCAN found the structures, with the middle of a smooth cutoff at 330 eV in the searches and then at 540 eV. HSE06, DD-PBE0 and HISS are single points at those structures, at 510 eV. DD-PBE0 has 1/ε∞ = 0.307 of exact exchange, by the film's calculated ε∞, and HISS is a double range-separated hybrid. An even number of electrons was relaxed without spin, and then tested for a lower magnetic state in r²SCAN, but in the hybrids only at saddles with a narrow gap. \"HSE06, relaxed\" is no single point, but has each structure converged again in HSE06. At each charge DFT relaxed starting structures about the site, and for a full shell that stayed there a learned potential proposed more. The lowest form at the site was taken, which needn't be the lowest in the cell. Where hops were searched, it then settled, step by step, into any lower minimum that it reaches with its electrons kept, either over less than 0.2 eV or, if that minimum is no hop away, by a way no higher than its lowest hop. Values are for the settled form unless they say otherwise. At charge 0 only forms with both H on metals were searched, and others may lie lower. At +2, which was searched less widely, the pair is H₂, or one H on metal with a hydroxyl near it. A hop moves an O or H by over 1.5 Å to another site, or changes what an H is bonded to. It keeps any trapped electrons at every minimum and saddle on its way, and in r²SCAN has a barrier back of at least 0.15 eV. Its barrier is r²SCAN's highest saddle over the start, with no zero-point energy or correction for images. Where it has several, those within 0.1 eV of that one were tested too, and some lower ones, as where its prefactor is large. Its rate adds the waiting time over any of them that lengthens the wait by a quarter or more in some method. An untested one may still be the slowest. A rate is along that one way, and counts no time in any minimum but the start. A hop's end may fall further. A single hop may be undone, so these aren't the activation energies of diffusion. Climbing-image nudged elastic bands (NEBs) ran towards the likeliest neighbouring minima. A saddle was sought at each hump, and any that converged was relaxed down both sides, until saddles, or NEBs with no hump, joined the two ends, or a few rounds had run. The lowest hops found are given, with each sort of end in turn. Rates are from harmonic transition-state theory with quantum modes and no thermal expansion, times Skodje and Truhlar's tunnelling factor for a parabolic barrier. A prefactor is one saddle's rate divided by exp(−barrier/kT), so it includes the zero-point energy, which the barrier leaves out. Every method's rate has r²SCAN's prefactor, in which any other mode within 15 cm⁻¹ of zero counts as 15. The modes are the whole cell's, at the lower cutoff. Structures and charges are r²SCAN's. In, Ga and Zn count as bonded to O within 2.65, 2.35 and 2.5 Å, and to H within 2.45, 2.2 and 2.25. A bond to O is broken or made if it passes that by 0.15 Å on both sides. Coordinates are in Å from the O, the vacant site, the H or the middle of two H.", "film's_making": "The film is modelled by 8 cubic, periodic and stoichiometric cells of 168 atoms, with no surface and no hydrogen of their own. A learned potential cooled each from a melt, at 10 K/ps from 1,900 to 700 K, in a swollen box that it then released, which left it less dense, with wider voids. r²SCAN relaxed the cells to zero pressure, though a cube keeps a shear stress of about 1 GPa, and aged them: it put a vacancy (neutral, and +2) or a proton at each O, or a hydride beside each metal atom, relaxed, undid that and relaxed again, and kept any form that was over 0.04 eV lower with no O–O or metal–metal bond. A wider search can still find lower ones. A sputtered or ALD film isn't made so, and its structure may differ.", "known_errors": "At 34 sites r²SCAN's search was repeated with twice the effort and another seed. Of their 50 lowest barriers, 37 stayed within 0.05 eV. The rest moved by a median of 24%, and three several-fold, mostly as the defect began in another form. At the full cutoff and with opposite finite differences, 12 hops' r²SCAN prefactors moved by 0.08 of a decade (root mean square; 20%), but the harmonic approximation itself wasn't tested. Converged again in cells eight times as large, in r²SCAN at the lower cutoff, 61 barriers moved by 0.10 eV (root mean square; 12% of their mean), and most where the defect rearranges the film widely. Nine more had saddles whose filled level lay over r²SCAN's conduction edge or within 0.3 eV of it, and at least four of those ionised. Even with their electrons kept at the defect, the nine fell by 25% on average (17% in HSE06 at those structures), and two by over 75%. At the same structures, 31 r²SCAN barriers differed in VASP by 0.05 eV (root mean square; 6%). Against the RPA at the same structures, 36 barriers of defects with H were on average 12% lower in r²SCAN, and 7 to 8% in HSE06 and DD-PBE0, while HISS's scattered by 12%. For 24 of bare vacancies, the root mean square difference was 5% in HSE06 and DD-PBE0, 10% in r²SCAN and 14% in HISS.", "lab_check": "We found no measured barrier or rate that is known to be this defect's, so these values are unchecked. Models of films' anneals and transistors' drift that were built on like calculations have missed their tests against measurements.", "cell": {"atoms": "In24 Ga24 Zn24 O96", "side_Å": 13.11, "film's_density_g/cm³": 5.24}, "site": "cell 2, site 117 (In2Zn2), an O that was chosen at random, apart from its cell's others", "charges": [{"charge": "0", "start": {"vacant_O_site_in_the_perfect_film": {"its_metals_(and_how_many_O_each_has)": "Zn at 1.99 Å (4 O), Zn at 2.00 Å (4 O), In at 2.05 Å (5 O), In at 2.16 Å (6 O)", "Bader_charge_e": -1.29, "electron's_potential_energy_over_the_mean_at_O_eV": -0.17}, "hydrogen_is": "two H on metals", "hydrogen": [{"nearest_O_Å": 2.607, "its_metals": "In at 1.78 Å (4 O), In at 2.14 Å (5 O)", "other_H_Å": 2.808, "Bader_charge_e": -0.44}, {"nearest_O_Å": 2.537, "its_metals": "Zn at 1.62 Å (3 O), Zn at 1.76 Å (4 O)", "other_H_Å": 2.808, "Bader_charge_e": -0.43}]}, "search": "31 relaxations at neighbouring places, 14 NEBs and 18 saddles", "hops": [{"hop": "H moves among the metals", "saddles_on_the_way": 3, "H_moves_Å": [0.03, 3.75], "film's_change": {"furthest_move": "O by 1.29 Å", "move_over_0.5_Å": "2 O and 1 Zn", "bonds_broken": "1 In–O, 1 Ga–O and 1 Zn–O", "bonds_made": "1 In–O and 3 Zn–O"}, "saddle": {"its_unstable_mode_moves_most": "H", "hydrogen": [{"nearest_O_Å": 2.641, "its_metals": "In at 1.78 Å (4 O), In at 2.08 Å (5 O)", "other_H_Å": 4.977, "Bader_charge_e": -0.44}, {"nearest_O_Å": 2.402, "its_metals": "Ga at 1.63 Å (4 O), In at 2.29 Å (5 O)", "other_H_Å": 4.977, "Bader_charge_e": -0.42}], "atoms_within_3.5_Å_of_the_moving_H_xyz": "H 0.00 0.00 0.00; Ga 1.41 -0.45 0.67; In 0.63 0.24 -2.19; O 1.71 -1.36 -0.99; O 0.28 0.68 2.39; O 0.19 2.53 0.01; Ga -0.35 2.33 1.77; O 2.83 0.79 0.73; O -0.52 -1.48 -2.61; Ga -1.36 2.67 -1.02; Zn -1.63 -0.12 2.75; O -0.58 1.95 -2.53; O 1.92 -1.51 2.14; O -2.84 -0.80 1.38; O -2.11 1.68 2.05; O -2.90 1.82 -0.71", "imaginary_wavenumber_cm⁻¹": 79}, "end": {"hydrogen_is": "two H on metals", "hydrogen": [{"nearest_O_Å": 2.641, "its_metals": "In at 1.78 Å (4 O), In at 2.20 Å (5 O)", "other_H_Å": 5.357, "Bader_charge_e": -0.44}, {"nearest_O_Å": 2.469, "its_metals": "Ga at 1.70 Å (4 O), In at 1.87 Å (4 O)", "other_H_Å": 5.357, "Bader_charge_e": -0.42}]}, "end_over_the_start_eV": {"r²SCAN": 0.51, "HSE06": 0.54, "DD-PBE0": 0.57, "HISS": 0.61, "HSE06, relaxed": 0.54}, "barrier_eV": {"r²SCAN": 0.72, "HSE06": 0.77, "DD-PBE0": 0.8, "HISS": 0.84, "HSE06, relaxed": 0.77}, "barrier's_range_across_methods": {"eV": 0.11, "percent_of_their_mean": 15}, "zero-point_change_eV": -0.04, "rates": {"100 °C": {"prefactor_THz": 44.0, "log10_of_the_rate_per_second": {"r²SCAN": 3.9, "HSE06": 3.2, "DD-PBE0": 2.8, "HISS": 2.3, "HSE06, relaxed": 3.2}, "range_in_decades": 1.6, "H's_rate_over_D's": 1.1}, "250 °C": {"prefactor_THz": 40.0, "log10_of_the_rate_per_second": {"r²SCAN": 6.6, "HSE06": 6.2, "DD-PBE0": 5.9, "HISS": 5.5, "HSE06, relaxed": 6.1}, "range_in_decades": 1.1, "H's_rate_over_D's": 1.1}, "400 °C": {"prefactor_THz": 38.0, "log10_of_the_rate_per_second": {"r²SCAN": 8.2, "HSE06": 7.8, "DD-PBE0": 7.6, "HISS": 7.3, "HSE06, relaxed": 7.8}, "range_in_decades": 0.9, "H's_rate_over_D's": 1.0}}}, {"hop": "from two H on metals to one H on metal and a hydroxyl", "saddles_on_the_way": 1, "H_moves_Å": [3.24, 0.05], "film's_change": {"furthest_move": "In by 0.44 Å", "bonds_broken": "1 Zn–O"}, "saddle": {"its_unstable_mode_moves_most": "H", "hydrogen": [{"nearest_O_Å": 1.501, "its_metals": "In at 1.83 Å (4 O), In at 1.97 Å (5 O)", "other_H_Å": 4.119, "Bader_charge_e": -0.06}, {"nearest_O_Å": 2.515, "its_metals": "Zn at 1.61 Å (3 O), Zn at 1.76 Å (4 O)", "other_H_Å": 4.119, "Bader_charge_e": -0.43}], "atoms_within_3.5_Å_of_the_moving_H_xyz": "H 0.00 0.00 0.00; O 0.15 -0.99 1.12; In -0.17 1.56 -0.93; In -0.72 -1.69 -0.71; Ga 1.98 -1.22 0.81; O 0.36 2.32 0.99; O 1.43 -1.71 -1.25; O -2.36 1.35 0.31; In -1.26 1.72 2.08; O 2.96 0.33 0.30; O -2.48 -1.81 0.52; O 1.61 2.56 -1.41; Zn -1.42 -1.95 2.30; Zn 1.45 -0.95 -3.03", "imaginary_wavenumber_cm⁻¹": 952}, "end": {"hydrogen_is": "one H on metal and a hydroxyl", "hydrogen": [{"nearest_O_Å": 0.979, "next_O_Å": 1.9, "between_those_O_Å": 2.77, "nearest_O's_metals": "Zn at 2.13 Å (4 O), In at 2.16 Å (5 O), In at 2.37 Å (4 O)", "other_H_Å": 5.553, "Bader_charge_e": 0.58}, {"nearest_O_Å": 2.539, "its_metals": "Zn at 1.63 Å (3 O), Zn at 1.76 Å (4 O)", "other_H_Å": 5.553, "Bader_charge_e": -0.44}], "trapped_electrons": {"of_the_highest_filled_level": "In with 4 O has 28% (and gains 0.85 e), In with 5 O has 9% (and gains 0.26 e)", "closest_of_those_metals": "In–In at 2.86 Å, against 3.42 in the perfect film"}}, "end_over_the_start_eV": {"r²SCAN": -0.7, "HSE06": -0.74, "DD-PBE0": -0.69, "HISS": -0.59, "HSE06, relaxed": -0.73}, "barrier_eV": {"r²SCAN": 1.49, "HSE06": 1.56, "DD-PBE0": 1.63, "HISS": 1.76, "HSE06, relaxed": 1.57}, "barrier's_range_across_methods": {"eV": 0.27, "percent_of_their_mean": 17}, "zero-point_change_eV": -0.04, "rates": {"100 °C": {"prefactor_THz": 25.0, "log10_of_the_rate_per_second": {"r²SCAN": -6.7, "HSE06": -7.6, "DD-PBE0": -8.6, "HISS": -10.4, "HSE06, relaxed": -7.8}, "range_in_decades": 3.7, "H's_rate_over_D's": 2.1}, "250 °C": {"prefactor_THz": 15.0, "log10_of_the_rate_per_second": {"r²SCAN": -1.2, "HSE06": -1.8, "DD-PBE0": -2.5, "HISS": -3.8, "HSE06, relaxed": -1.9}, "range_in_decades": 2.6, "H's_rate_over_D's": 1.7}, "400 °C": {"prefactor_THz": 13.0, "log10_of_the_rate_per_second": {"r²SCAN": 1.9, "HSE06": 1.4, "DD-PBE0": 0.9, "HISS": -0.1, "HSE06, relaxed": 1.3}, "range_in_decades": 2.0, "H's_rate_over_D's": 1.5}}}, {"hop": "from two H on metals to H₂", "saddles_on_the_way": 1, "H_moves_Å": [5.52, 3.0], "film's_change": {"furthest_move": "Zn by 0.91 Å", "move_over_0.5_Å": "1 Zn and 1 O", "bonds_broken": "1 Ga–O and 1 Zn–O", "bonds_made": "1 Zn–O"}, "saddle": {"its_unstable_mode_moves_most": "H", "hydrogen": [{"nearest_O_Å": 2.533, "its_metals": "Zn at 2.02 Å (3 O), Zn at 2.05 Å (4 O), In at 2.16 Å (4 O), In at 2.30 Å (5 O)", "other_H_Å": 0.983, "Bader_charge_e": -0.06}, {"nearest_O_Å": 2.315, "its_metals": "Zn at 1.69 Å (3 O), Zn at 1.80 Å (4 O)", "other_H_Å": 0.983, "Bader_charge_e": -0.3}], "atoms_within_3.5_Å_of_the_moving_H_xyz": "H 0.00 0.00 0.00; H 0.14 -0.66 -0.72; Zn -1.47 -0.65 -1.22; Zn 1.92 -0.54 -0.46; In 0.09 1.62 1.44; In -0.47 -1.30 1.84; O 1.71 -1.43 1.21; O -1.71 -1.96 0.19; O 1.57 0.58 -2.06; O -1.35 1.07 -2.14; Ga 0.30 1.87 -2.50; O 1.87 2.72 1.00; O -1.19 3.17 0.75", "imaginary_wavenumber_cm⁻¹": 499}, "end": {"hydrogen_is": "H₂", "hydrogen": [{"nearest_O_Å": 2.589, "other_H_Å": 0.75, "Bader_charge_e": -0.05}, {"nearest_O_Å": 2.563, "other_H_Å": 0.75, "Bader_charge_e": 0.04}], "trapped_electrons": {"of_the_highest_filled_level": "In with 4 O has 21% (and gains 0.75 e), Zn with 3 O has 11% (and gains 0.27 e), In with 5 O has 6% (and gains 0.18 e)", "closest_of_those_metals": "In–Zn at 2.73 Å, against 3.31 in the perfect film"}}, "end_over_the_start_eV": {"r²SCAN": -0.46, "HSE06": -0.46, "DD-PBE0": -0.37, "HISS": -0.26, "HSE06, relaxed": -0.48}, "barrier_eV": {"r²SCAN": 1.55, "HSE06": 1.58, "DD-PBE0": 1.64, "HISS": 1.7, "HSE06, relaxed": 1.59}, "barrier's_range_across_methods": {"eV": 0.15, "percent_of_their_mean": 9}, "zero-point_change_eV": -0.03, "rates": {"100 °C": {"prefactor_THz": 32.0, "log10_of_the_rate_per_second": {"r²SCAN": -7.4, "HSE06": -7.9, "DD-PBE0": -8.6, "HISS": -9.5, "HSE06, relaxed": -8.0}, "range_in_decades": 2.0, "H's_rate_over_D's": 1.6}, "250 °C": {"prefactor_THz": 26.0, "log10_of_the_rate_per_second": {"r²SCAN": -1.5, "HSE06": -1.8, "DD-PBE0": -2.4, "HISS": -3.0, "HSE06, relaxed": -1.9}, "range_in_decades": 1.5, "H's_rate_over_D's": 1.4}, "400 °C": {"prefactor_THz": 24.0, "log10_of_the_rate_per_second": {"r²SCAN": 1.8, "HSE06": 1.5, "DD-PBE0": 1.1, "HISS": 0.6, "HSE06, relaxed": 1.5}, "range_in_decades": 1.1, "H's_rate_over_D's": 1.4}}}]}], "note_on_the_runs": "A run of rough relaxations has up to four, with the time of all and the steps of the longest.", "run_times": ["rough r²SCAN relaxations of a search, in our DFT code, 8 runs (169 atoms): 264 to 877 s each on 8 vCPUs (AMD EPYC).", "rough r²SCAN bands, with their saddles and descents, in our DFT code, 14 runs (169 atoms): 378 to 2,014 s each on 8 vCPUs (AMD EPYC).", "r²SCAN saddle search and single point, in our DFT code, 3 runs (169 atoms): 323 to 396 s each on 8 vCPUs (AMD EPYC).", "single points in HSE06, DD-PBE0, HISS, with the search for lower states, in our DFT code, 6 runs (169 atoms): 39 to 103 s each on one H200.", "HSE06 saddle search and single point, in our DFT code, 3 runs (169 atoms): 29 to 40 s each on one H200.", "r²SCAN relaxation and single point, in our DFT code, 3 runs (169 atoms): 274 to 328 s each on 8 vCPUs (AMD EPYC).", "HSE06 relaxation and single point, in our DFT code, 3 runs (169 atoms): 22 to 25 s each on one H200.", "the whole cell's rough r²SCAN force constants, by finite differences, in our DFT code, 4 runs (169 atoms): 170 to 202 s each on one H200.", "the whole cell's rough r²SCAN force constants, by finite differences, in our DFT code (169 atoms): 194 s on one H100.", "single points in r²SCAN, HSE06, DD-PBE0, HISS, with the search for lower states, in our DFT code, 2 runs (169 atoms): 42 to 47 s each on one H100."]}